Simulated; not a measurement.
{"property": "nucleation of a metal on a surface: a small cluster, flat against heaped", "metal": "W", "atoms": 5, "substrate": "bare cubic TaN(100), distorted", "series": ["W clusters on bare cubic TaN(100), distorted, by the number of atoms", "Clusters of 5 atoms on bare cubic TaN(100), distorted, by the metal", "Clusters of 5 W atoms, by the substrate"], "slab": "The slab was cut from the bulk crystal, with 3 atomic layers. The lowest is held at the bulk's places. Its cell has 96 atoms. Real cubic TaN has vacancies. This perfect, thin slab distorts, which in r²SCAN+rVV10 lifts one top N in four and lowers the energy by about 0.17 eV for each top Ta. That pattern is this cell's, not a measured one, and another functional or an adsorbate can change it. ", "method": "Plane-wave PAW DFT, with a dipole correction, a 3×3 k-mesh and 0.15 eV of Gaussian smearing, from which the energies are extrapolated to none. PBEsol (cutoff 510 eV) chose the structures. r²SCAN+rVV10 (510 eV) and RPBE (510 eV) relaxed those again wherever they give a value, with no wider search. All are on r²SCAN+rVV10's lattice. In the DFT code each final energy had a search for lower electronic states with collinear spins, which doesn't try every magnetic order. There is no spin–orbit, zero-point or thermal term, and no vibrations were calculated. The free atom is in each method's lowest state, which needn't be the real atom's.", "search": "The learned potentials PET-MAD-S v1.6.0 and PET-OMat-S v1.0.0 (with D3) and a third one relaxed 470 random, grown and altered starts, and any that split or came within 4.3 Å of its periodic image was dropped. PBEsol at 450 eV on a 2×2 k-mesh shifted off Γ began to relax 25 of their low structures, and went on with 6, of which 3 had the full settings. A potential also chose some of the relaxations' steps, but every structure here ends on DFT's own forces (at most 0.06 eV/Å, or 0.08 in the other relaxed methods).", "definitions": "A cluster is heaped if an atom sits on top of others, or stands over 1.2 Å above one and clearly further from the slab, so an upright one counts. Any other is called flat, and can be tilted, puckered or even three-dimensional. Either may be a saddle. One under which a bond of the slab has parted counts apart, as reacted. Reactions, alloying and defects weren't searched for. But for their difference, the energies are of the lower of flat and heaped, and a positive binding is a gain.", "known_errors": "This method missed our own marks against measurements. In r²SCAN+rVV10, dimers' binding on metals had a median error of 47% (0.09 eV; always guessing the measured median gives 34%), too strong in 6 of 14, with the right sign in 10 of 11 changes over 0.1 eV. Lone atoms' binding, nearly all on metals, had a median error of 26% (0.53 eV; always guessing the measured median gives 15%), too strong in 21 of 26, with the right sign in 48 of 62 changes over 0.1 eV. Whether the flat cluster of six is the lower gave the observed wetting in 50 of 59 pairs, and wrongly said 'wets' in 9 and 'does not wet' in 0, while guessing that metals alone are wetted gets 50. No nitride, silica or passivated face was among these. A search of twice the effort from another seed, on 25 random pairs of this sort, ended over 0.1 eV lower for 8 of 129 structures and as much higher for 1 (by at most 1.2 eV, or 11% of that one's binding against free atoms). It found 6 forms that the first hadn't, and missed 3. With a denser mesh (and a metal one layer thicker) or a wider sheet, the binding per atom of 12 clusters of four against free atoms moved by at most 0.09 eV (2%). Heaped less flat moved by at most 0.11 eV (10% of its mean size), but for one case whose new search missed the lowest heap, by 2.0 eV.", "doubts": ["Some of these results are doubtful; see the notes after them."], "energies_eV": {"heaped less flat, for the whole cluster (positive if flat is lower)": {"PBEsol": -0.76, "r²SCAN+rVV10": -0.6, "RPBE": -0.91}, "binding per atom, against lone adatoms": {"PBEsol": 1.99, "r²SCAN+rVV10": 1.93, "RPBE": 1.88}, "binding of the last atom, against a lone adatom": {"PBEsol": 2.58, "r²SCAN+rVV10": 2.52, "RPBE": 2.65}, "energy per atom over the bulk metal": {"PBEsol": 2.08, "r²SCAN+rVV10": 2.22, "RPBE": 2.05}, "binding per atom, against free atoms": {"PBEsol": 7.07, "r²SCAN+rVV10": 6.14, "RPBE": 5.61}, "binding against two clusters, of 3 and 2 atoms": {"PBEsol": 3.59, "r²SCAN+rVV10": 3.68, "RPBE": 3.77}}, "agreement_on_the_sign": {"heaped less flat, for the whole cluster (positive if flat is lower)": "all 3 methods agree", "binding per atom, against lone adatoms": "all 3 methods agree"}, "reacted_over_the_lowest_intact_in_PBEsol_eV": -0.83, "structures_in_PBEsol": {"surface_cell_ang": [[12.41, 0.0], [0.0, 12.41]], "flat": {"shape": "planar", "raised_atoms": 0, "distances_between_neighbours_ang": [2.47, 2.5, 2.54, 2.58, 2.68, 3.2], "each_atom's_nearest_in_the_slab_ang": ["N 2.01", "N 2.04", "N 2.05", "N 2.00", "N 1.97"], "heights_over_the_clean_slab's_highest_atom_but_H_ang": [1.58, 1.64, 1.67, 1.59, 1.52], "largest_move_of_a_slab_atom_but_H_ang": 0.45, "bader_charge_e": 0.41, "atoms'_Hirshfeld_moments_muB": [0.0, 0.0, 0.0, 0.0, 0.0], "moment_of_the_cell_muB": 0.0, "work_function_eV": 4.01, "binding_within_the_cluster_lifted_off_and_frozen_eV": 17.06, "binding_of_that_frozen_cluster_to_the_slab_eV": 17.5, "distance_to_its_periodic_image_ang": 7.2, "atoms_from_its_middle_ang": ["W 3.24 -1.28 -0.02", "W 0.28 1.46 0.04", "W -1.99 -0.79 0.07", "W -2.20 1.66 -0.01", "W 0.67 -1.05 -0.08"], "nearest_slab_atoms_ang": ["N 0.69 -1.21 -2.05", "N -2.47 1.90 -1.98", "N 3.78 -1.23 -1.96", "N 0.68 1.86 -1.92", "N -2.44 -1.27 -1.88", "Ta 2.24 -2.91 -1.78", "Ta -0.90 0.31 -2.04", "Ta 2.39 0.49 -1.76", "Ta -0.81 3.53 -1.88", "Ta -4.12 0.26 -1.87", "Ta -0.85 -2.92 -1.93", "Ta -4.07 3.51 -1.94", "Ta 5.38 -2.84 -1.95", "Ta 5.39 0.37 -1.97", "Ta 2.17 3.49 -1.92"]}, "heaped": {"shape": "three-dimensional", "raised_atoms": 1, "distances_between_neighbours_ang": [2.51, 2.52, 2.53, 2.54, 2.61, 2.61, 2.62, 2.65], "each_atom's_nearest_in_the_slab_ang": ["N 2.03", "Ta 3.71", "N 2.04", "N 2.03", "N 2.03"], "heights_over_the_clean_slab's_highest_atom_but_H_ang": [1.62, 3.34, 1.62, 1.62, 1.63], "largest_move_of_a_slab_atom_but_H_ang": 0.38, "bader_charge_e": 0.49, "atoms'_Hirshfeld_moments_muB": [0.0, 0.0, 0.0, 0.0, 0.0], "moment_of_the_cell_muB": 0.0, "work_function_eV": 3.87, "binding_within_the_cluster_lifted_off_and_frozen_eV": 21.8, "binding_of_that_frozen_cluster_to_the_slab_eV": 13.53, "distance_to_its_periodic_image_ang": 9.8, "atoms_from_its_middle_ang": ["W 1.31 1.31 -0.34", "W 0.01 -0.03 1.37", "W -1.33 -1.30 -0.34", "W 1.33 -1.30 -0.35", "W -1.31 1.31 -0.34"], "nearest_slab_atoms_ang": ["N -1.53 1.55 -2.34", "N 1.53 1.57 -2.35", "N 1.60 -1.58 -2.34", "N -1.61 -1.54 -2.34", "Ta 0.00 -0.02 -2.34", "Ta -0.05 -3.21 -2.21", "Ta -3.25 0.05 -2.23", "Ta 3.25 0.05 -2.24", "Ta -0.03 3.26 -2.24", "Ta -3.13 3.06 -2.26", "Ta 3.16 3.06 -2.26", "Ta -3.11 -3.16 -2.28", "Ta 3.17 -3.17 -2.29"]}, "reacted": {"shape": "planar", "distances_between_neighbours_ang": [2.48, 2.5, 2.51, 2.56, 2.72, 3.17], "each_atom's_nearest_in_the_slab_ang": ["N 1.90", "N 2.01", "N 2.03", "N 1.95", "N 1.99"], "heights_over_the_clean_slab's_highest_atom_but_H_ang": [1.56, 1.58, 1.62, 1.88, 1.58], "slab_bonds_parted": {"N–Ta": 5}, "largest_move_of_a_slab_atom_but_H_ang": 1.7, "bader_charge_e": 0.63, "atoms'_Hirshfeld_moments_muB": [0.0, 0.0, 0.0, 0.0, 0.0], "moment_of_the_cell_muB": 0.0, "work_function_eV": 4.05, "distance_to_its_periodic_image_ang": 7.1, "atoms_from_its_middle_ang": ["W -3.09 0.93 -0.08", "W -0.37 0.88 -0.07", "W -0.60 -1.59 -0.02", "W 1.88 -1.34 0.24", "W 2.18 1.12 -0.06"], "nearest_slab_atoms_ang": ["N -4.94 1.08 -0.46", "N 3.09 -2.56 -0.67", "N 2.51 1.10 -2.03", "N -0.52 1.19 -2.04", "N -0.57 -2.12 -1.98", "Ta -2.27 -0.55 -1.97", "Ta -2.19 2.59 -1.88", "Ta 0.92 -0.45 -2.09", "Ta 1.02 2.87 -1.94", "Ta 1.28 -3.36 -1.74", "Ta 3.89 -0.72 -1.80", "Ta -5.23 -0.37 -1.89", "Ta 4.09 2.70 -2.01", "Ta -5.15 2.55 -1.84", "Ta -2.14 -3.73 -2.02"]}}, "lone_adatom": {"binding_against_the_free_atom_eV": {"PBEsol": 5.08, "r²SCAN+rVV10": 4.2, "RPBE": 3.73}, "in_PBEsol": {"each_atom's_nearest_in_the_slab_ang": ["N 1.94"], "heights_over_the_clean_slab's_highest_atom_but_H_ang": [1.44], "largest_move_of_a_slab_atom_but_H_ang": 0.29, "bader_charge_e": -0.1, "atoms'_Hirshfeld_moments_muB": [0.0], "moment_of_the_cell_muB": 0.0, "work_function_eV": 3.37}}, "free_atom's_unpaired_electrons": {"PBEsol": 6.0, "r²SCAN+rVV10": 6.0, "RPBE": 6.0}, "bulk_metal_cohesive_energy_eV": {"PBEsol": 9.14, "r²SCAN+rVV10": 8.35, "RPBE": 7.66}, "clean_slab_in_PBEsol": {"work_function_eV": 3.39}, "other_runs": "Those of the lone adatom, the clean slab and the other references are in this pair's record of two atoms, and each smaller cluster's in its own.", "notes_on_the_results": {"doubts": ["With 1, 2, 3, 4 and 5 W a reacted structure lies lower in PBEsol, so the intact ones that the energies use are only metastable.", "The program questioned the state or energy of the flat cluster of 4 in r²SCAN+rVV10 (unconfirmed_state) and the flat cluster in r²SCAN+rVV10 (unconfirmed_state).", "The clean slab is magnetic in r²SCAN+rVV10, which may be an artefact, and the energies there include whatever of that magnetism the metal quenches."]}, "run_times": ["relaxations with a learned potential, and not DFT, 5 runs (101 atoms): 1 to 20 s each on one shared H100.", "search for a cluster's structures on the learned potential PET-MAD-S v1.6.0 (101 atoms): 733 s on 8 vCPUs (AMD EPYC).", "search for a cluster's structures on the learned potential PET-OMat-S v1.0.0 (101 atoms): 531 s on 8 vCPUs (AMD EPYC).", "PBEsol points of a first look at a cluster, in the DFT code, 13 runs (101 atoms): 213 to 325 s each on 16 vCPUs (AMD EPYC).", "PBEsol points of a first look at a cluster (first steps chosen on PET-OMat-S v1.0.0, corrected to them), in the DFT code, 7 runs (101 atoms): 231 to 362 s each on 16 vCPUs (AMD EPYC).", "PBEsol points of a first look at a cluster (first steps chosen on PET-MAD-S v1.6.0, corrected to them), in the DFT code, 5 runs (101 atoms): 228 to 347 s each on 16 vCPUs (AMD EPYC).", "PBEsol points that relax a cluster, in the DFT code, 2 runs (101 atoms): 158 to 223 s each on 8 vCPUs (AMD EPYC).", "PBEsol points that relax a cluster (first steps chosen on PET-OMat-S v1.0.0, corrected to them), in the DFT code, 2 runs (101 atoms): 323 to 697 s each on 8 vCPUs (AMD EPYC).", "PBEsol points that relax a cluster (first steps chosen on PET-MAD-S v1.6.0, corrected to them), in the DFT code, 2 runs (101 atoms): 275 to 612 s each on 8 vCPUs (AMD EPYC).", "PBEsol points that relax a cluster, with the search for lower states (first steps chosen on PET-OMat-S v1.0.0, corrected to them), in the DFT code (101 atoms): 621 s on 32 vCPUs (AMD EPYC).", "PBEsol points that relax a cluster, with the search for lower states (first steps chosen on PET-MAD-S v1.6.0, corrected to them), in the DFT code, 2 runs (101 atoms): 798 s each on 32 vCPUs (AMD EPYC).", "r²SCAN+rVV10 points that relax a cluster, with the search for lower states (first steps chosen on PET-OMat-S v1.0.0, corrected to them), in the DFT code (101 atoms): 5,351 s on 32 vCPUs (AMD EPYC).", "RPBE points that relax a cluster, with the search for lower states (first steps chosen on PET-OMat-S v1.0.0, corrected to them), in the DFT code (101 atoms): 1,486 s on 32 vCPUs (AMD EPYC).", "PBEsol single points of a cluster lifted off its slab, with the search for lower states, in the DFT code, 2 runs (5 atoms): 55 to 130 s each on 8 vCPUs (AMD EPYC).", "r²SCAN+rVV10 points that relax a cluster, with the search for lower states (first steps chosen on PET-MAD-S v1.6.0, corrected to them), in the DFT code (101 atoms): 5,335 s on 32 vCPUs (AMD EPYC).", "RPBE points that relax a cluster, with the search for lower states (first steps chosen on PET-MAD-S v1.6.0, corrected to them), in the DFT code (101 atoms): 1,864 s on 32 vCPUs (AMD EPYC)."]}